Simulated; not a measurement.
{"property": "how strain changes a point defect's energies", "host": "In0.5Ga0.5As ordered in (001) planes", "formula": "InGaAs2", "defect": "Zn on a site of Ga", "symbol": "Zn_Ga", "method": "Plane-wave PAW DFT, in a supercell of 256 sites with one k-point away from Γ, Gaussian smearing of 0.01 eV and no symmetry, at 0 K and without vibrations, dispersion or spin–orbit coupling. Each charge starts from its own lowest site, structure and spin, which a search of many sites, rebonded shapes and random moves had found in r²SCAN and HSE06, without strain and with an older build. HSE06 relaxed the atoms to 0.005 eV/Å without strain, and to 0.01 at each strain of the series. DD-r²SCAN and r²SCAN each moved the atoms again, without strain. Each method has its own lattice and elastic constants, and its cutoff's middle is 390 eV in HSE06, 450 eV in DD-r²SCAN and 450 eV in r²SCAN. DD-r²SCAN is a dielectric-dependent global hybrid on r²SCAN, whose 8.0% of exact exchange is the inverse of r²SCAN's optical permittivity. Each relaxed cell was searched for lower electronic states. A strained one starts from the unstrained structure and magnetic order, so another form may come lower under strain. Dipoles come from the stress less the perfect supercell's, averaged over the defect's own symmetry. Charged formation energies have Kumagai and Oba's correction, with r²SCAN's static permittivity and its slope in the strain. Their dipoles take the band edge's own slope, in place of the program's estimated offset.", "known_error": "Against measurements, and as a share of their mean size, HSE06 missed the volumes of 12 dopants in Si, Ge, GaAs and diamond by 20% on average, the pressure shifts of 16 levels in Si, Ge, GaAs and InP by 19%, and the traceless dipoles of 6 defects in Si and diamond by 26%, with every clear sign right. Most of those levels' shifts are largely the band's own. No other host was checked, and so no oxide or nitride.", "definitions": "Strain and stress are positive in tension. The conventional cell's a lies along x and its b in the plane of x and y, and tensors are listed as xx, yy, zz, yz, xz and xy. The elastic dipole is minus the formation energy's slope in the strain, with the atoms' chemical potentials fixed. The relaxation volume is that energy's slope in the pressure, where 1 Å³ is 6.24 meV/GPa. It's the crystal's change of volume at a fixed number of sites. An atom's listed neighbours are only its nearest, and may leave out bonds that are over about a tenth longer. This ordered cell's [1 0 0] is zinc blende's [1 1 0]. A charged defect's values depend on where its electrons go, and have the Fermi level tied to the valence band's top unless they name the conduction band. Where a strain splits either edge, dipoles and slopes take its mean, while the series takes the highest valence state and the lowest conduction one. Under biaxial strain the crystal is a film on the named plane with a free face, and under uniaxial stress a bar along the named direction with free sides, both by linear elasticity. The values hold only for the printed form and its copies under the host's symmetry. Any form on an unlike site or along an unlike bond wasn't strained, though it can lie close in energy and have slopes of the other sign.", "notes": [], "host_crystal": {"space_group": "P-4m2", "a_b_c_Å": {"HSE06": [4.16, 4.16, 5.926], "DD-r²SCAN": [4.144, 4.144, 5.91], "r²SCAN": [4.153, 4.153, 5.922]}, "volume_per_atom_Å3": {"HSE06": 25.64, "DD-r²SCAN": 25.38, "r²SCAN": 25.54}, "bulk_modulus_GPa": {"HSE06": 64, "DD-r²SCAN": 66, "r²SCAN": 64}, "elastic_constants_in_HSE06_GPa": {"C11": 119, "C12": 24, "C13": 47, "C33": 100, "C44": 47, "C66": 25}, "band_gap_eV": {"HSE06": 0.61, "DD-r²SCAN": 0.67, "r²SCAN": 0.3}, "gap_under_pressure_meV_per_GPa": {"HSE06": 103.9, "DD-r²SCAN": 99.5, "r²SCAN": 96.0}, "dipole_to_add_per_unit_charge_for_the_conduction_band_in_HSE06_eV": [5.9, 5.9, 8.3, 0.0, 0.0, 0.0]}, "states": [{"charge": -1, "net_spin_μB": 0, "structure_in_HSE06": {"point_group_within_0.04_Å": "-42m", "in_words": "One Zn has 4 As at 2.49 Å, and lies on a site of Ga, which in the perfect crystal has 4 neighbours at a mean 2.49 Å.", "nearest_atoms_Å": ["Zn 0.00 0.00 0.00", "As 2.09 0.00 -1.35", "As 0.00 -2.09 1.35", "As -2.09 0.00 -1.35", "As 0.00 2.09 1.35"]}, "Bader_charges_and_volumes_in_HSE06": "Zn +0.63 e and 16.3 Å³; the perfect host's As -0.83 e and 31.3 Å³; the perfect host's Ga +0.83 e and 17.1 Å³; the perfect host's In +0.84 e and 22.9 Å³", "elastic_dipole_eV": {"HSE06": [-0.9, -0.9, 1.2, 0.0, 0.0, 0.0], "DD-r²SCAN": [-1.1, -1.1, 1.0, 0.0, 0.0, 0.0], "r²SCAN": [-1.3, -1.3, 0.8, 0.0, 0.0, 0.0]}, "relaxation_volume_Å3": {"HSE06": -0.6, "DD-r²SCAN": -1.1, "r²SCAN": -1.6}, "relaxation_volume_with_the_Fermi_level_at_the_conduction_band_Å3": {"HSE06": -17.2, "DD-r²SCAN": -17.1, "r²SCAN": -17.0}, "slopes_of_the_formation_energy": {"meV_per_%_of_biaxial_strain": {"(0 0 1)": {"HSE06": 29, "DD-r²SCAN": 32, "r²SCAN": 34}}, "meV_per_%_of_strain_under_uniaxial_stress": {"[1 0 0]": {"HSE06": 14, "DD-r²SCAN": 16, "r²SCAN": 17}}}}], "agreement_of_the_methods": "Each of the defect's volumes and slopes has 3 methods. Of the 4 that aren't close to zero, they agree on every sign, and their range is a median 13% of the largest size.", "series_in_HSE06": {"hydrostatic_pressure": {"volume_change_%": [-1.5, 0.0, 1.5], "pressure_GPa": [1.0, 0.0, -0.92], "band_gap_eV": [0.708, 0.608, 0.509], "charge_-1": {"change_in_formation_energy_meV": [-4, 0, 3], "mean_distance_from_Zn_to_its_4_nearest_As_Å": [2.473, 2.488, 2.504]}}, "biaxial_strain_on_(0 0 1)": {"strain_%": [-2.0, -1.0, 0.0, 1.0, 2.0], "stress_GPa": [-2.12, -1.02, 0.0, 0.96, 1.85], "volume_change_per_unit_strain": 1.05, "band_gap_eV": [0.675, 0.645, 0.608, 0.566, 0.484], "rise_of_the_valence_top_beyond_its_mean_slope_meV": [7, 2, 0, 1, 41], "what_spin–orbit_coupling_would_add_to_that_rise_meV": [1, 0, 0, 0, -10], "charge_-1": {"change_in_formation_energy_meV": [-69, -32, 0, 27, 14], "mean_distance_from_Zn_to_its_4_nearest_As_Å": [2.465, 2.476, 2.488, 2.501, 2.513]}}, "uniaxial_stress_along_[1 0 0]": {"strain_%": [-1.0, 0.0, 1.0], "stress_GPa": [-0.99, 0.0, 0.95], "volume_change_per_unit_strain": 0.52, "band_gap_eV": [0.587, 0.608, 0.552], "rise_of_the_valence_top_beyond_its_mean_slope_meV": [39, 0, 36], "what_spin–orbit_coupling_would_add_to_that_rise_meV": [-29, 0, -25], "charge_-1": {"change_in_formation_energy_meV": [-54, 0, -22], "mean_distance_from_Zn_to_its_4_nearest_As_Å": [2.483, 2.488, 2.494]}}}, "run_times": ["HSE06 relaxation and search for lower states of the perfect supercell, in the DFT code (256 atoms): 104 s on one H200.", "HSE06 relaxation and search for lower states, in the DFT code (256 atoms): 112 s on one H100.", "HSE06 relaxations and searches for lower states under strain of the perfect supercell, in the DFT code, 3 runs (256 atoms): 194 to 353 s each on one H200.", "HSE06 relaxations and searches for lower states under strain, in the DFT code (256 atoms): 807 s on one H100.", "DD-r²SCAN relaxation and search for lower states of the perfect supercell, in the DFT code (256 atoms): 133 s on one H200.", "DD-r²SCAN relaxation and search for lower states, in the DFT code (256 atoms): 145 s on one H100.", "r²SCAN relaxation and search for lower states of the perfect supercell, in the DFT code (256 atoms): 312 s on 32 vCPUs (AMD EPYC).", "r²SCAN relaxation and search for lower states, in the DFT code (256 atoms): 1,175 s on 32 vCPUs (Intel Xeon)."]}